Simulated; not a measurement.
{"series": "The 180° wall on (11-20), the armchair inversion boundary, in AlN with about 92% of its Al replaced, in arrangement 1", "what_changes": "the guests", "about": "These values are gathered from the members' own records, and the series may have further members that aren't given here. A pair of members is compared in the methods that have both. The methods disagree on it if two put it in opposite orders, each by more than any stated margin, and it's otherwise too close to tell if one is within that margin. Signs are counted likewise. A percentage is null where the mean size is within the margin. Agreement between methods doesn't show that they're right.", "quantities": [{"quantity": "the wall's energy, in mJ/m²", "methods_and_checks": ["Plane-wave PAW DFT at 0 K in the DFT code. The structures are r²SCAN+rVV10's, and the other methods are single points on those, scaled to their own lattices. No directly measured wall energy was found to check these against."], "members": [{"member": "Ga", "r²SCAN+rVV10": 390.0, "r²SCAN": 371.0, "PBEsol": 365.0, "LDA": 391.0, "HSE06": 364.0}, {"member": "In", "r²SCAN+rVV10": 269.0, "r²SCAN": 252.0, "PBEsol": 242.0, "LDA": 262.0, "HSE06": 242.0}], "agreement": {"margin": 10.0, "all methods": {"on_each_member's_sign": {"agree": 2, "disagree": 0}, "on_each_pair's_order": {"agree": 1, "disagree": 0}}, "r²SCAN against r²SCAN+rVV10": {"on_each_member's_sign": {"agree": 2, "disagree": 0}, "on_each_pair's_order": {"agree": 1, "disagree": 0}, "mean_difference": -18.0, "mean_absolute_difference_as_percent_of_the_mean_size": 5.5, "mean_absolute_difference_in_changes_between_members_as_percent_of_their_mean_size": 1.7}, "PBEsol against r²SCAN+rVV10": {"on_each_member's_sign": {"agree": 2, "disagree": 0}, "on_each_pair's_order": {"agree": 1, "disagree": 0}, "mean_difference": -26.0, "mean_absolute_difference_as_percent_of_the_mean_size": 7.9, "mean_absolute_difference_in_changes_between_members_as_percent_of_their_mean_size": 1.7}, "LDA against r²SCAN+rVV10": {"on_each_member's_sign": {"agree": 2, "disagree": 0}, "on_each_pair's_order": {"agree": 1, "disagree": 0}, "mean_difference": -3.0, "mean_absolute_difference_as_percent_of_the_mean_size": 1.2, "mean_absolute_difference_in_changes_between_members_as_percent_of_their_mean_size": 6.6}, "HSE06 against r²SCAN+rVV10": {"on_each_member's_sign": {"agree": 2, "disagree": 0}, "on_each_pair's_order": {"agree": 1, "disagree": 0}, "mean_difference": -26.5, "mean_absolute_difference_as_percent_of_the_mean_size": 8.0, "mean_absolute_difference_in_changes_between_members_as_percent_of_their_mean_size": 0.8}}}, {"quantity": "the mean barrier to one step of the wall, in mJ/m²", "methods_and_checks": ["Plane-wave PAW DFT at 0 K in the DFT code. The structures are r²SCAN+rVV10's, and the other methods are single points on those, scaled to their own lattices. These barriers are for a periodic cell, and none has been checked against a measurement. In AlN eight defects' effects on one changed by 100% of their mean size, on average, in a cell of twice the area. The wall was held flat, so that all the rows of atoms in one plane reverse together. A wall that moves row by row meets lower barriers."], "members": [{"member": "Ga", "r²SCAN+rVV10": 325.0, "r²SCAN": 324.0, "PBEsol": 306.0, "LDA": 323.0, "HSE06": 327.0}, {"member": "In", "r²SCAN+rVV10": 222.0, "r²SCAN": 223.0, "PBEsol": 213.0, "LDA": 224.0, "HSE06": 229.0}], "agreement": {"margin": 10.0, "all methods": {"on_each_member's_sign": {"agree": 2, "disagree": 0}, "on_each_pair's_order": {"agree": 1, "disagree": 0}}, "r²SCAN against r²SCAN+rVV10": {"on_each_member's_sign": {"agree": 2, "disagree": 0}, "on_each_pair's_order": {"agree": 1, "disagree": 0}, "mean_difference": 0.0, "mean_absolute_difference_as_percent_of_the_mean_size": 0.4, "mean_absolute_difference_in_changes_between_members_as_percent_of_their_mean_size": 1.9}, "PBEsol against r²SCAN+rVV10": {"on_each_member's_sign": {"agree": 2, "disagree": 0}, "on_each_pair's_order": {"agree": 1, "disagree": 0}, "mean_difference": -14.0, "mean_absolute_difference_as_percent_of_the_mean_size": 5.1, "mean_absolute_difference_in_changes_between_members_as_percent_of_their_mean_size": 9.7}, "LDA against r²SCAN+rVV10": {"on_each_member's_sign": {"agree": 2, "disagree": 0}, "on_each_pair's_order": {"agree": 1, "disagree": 0}, "mean_difference": 0.0, "mean_absolute_difference_as_percent_of_the_mean_size": 0.7, "mean_absolute_difference_in_changes_between_members_as_percent_of_their_mean_size": 3.9}, "HSE06 against r²SCAN+rVV10": {"on_each_member's_sign": {"agree": 2, "disagree": 0}, "on_each_pair's_order": {"agree": 1, "disagree": 0}, "mean_difference": 4.5, "mean_absolute_difference_as_percent_of_the_mean_size": 1.6, "mean_absolute_difference_in_changes_between_members_as_percent_of_their_mean_size": 4.9}}}]}